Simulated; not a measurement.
{"formula": "NiV2Te6", "space_group": "C2/m", "property": "magnetic ground state among collinear orders", "method": {"name": "r²SCAN+rVV10", "program": "dft", "known_error": "On metals of V to Ni other than oxides and halides in our tests, it told rightly whether a magnet has a net moment or is an antiferromagnet in 82 of 96, made strong magnets' net moments 14% too large on average, and gave moments to 13 of 22 that have no magnetic order. Its competing phases and elements may have used any of our builds. Put on one zero, their energies agreed within 0.13 meV per atom in nine of ten, but about one magnetic run in fifty ended in another state."}, "notes": ["The moments are spins alone, and a site's is that within a sphere whose radius is about 0.4 of its atom's shortest bond.", "A label such as Te1 counts that element's sites, in the structure's order.", "The values with spin–orbit coupling rest on a further run, with no atom moved and the spins started along c. All the others leave it out.", "Plain r²SCAN's moments in the antiferromagnetic metals that we tested were about right where the measured ones are large, but 1 to 2 μB too high where those are about 2 μB or less. Plain r²SCAN also gives moments, small or large, to many metals that have no magnetic order."], "caution": "Some of these results are doubtful; see the notes after them.", "structure": {"cell": {"a": 13.402, "b": 3.488, "c": 10.912, "beta": 117.54}, "sites": [["Ni", "2a", 0, 0, 0], ["V", "4i", 0.3274, 0, 0.7121], ["Te", "4i", 0, 0, 0.7718], ["Te", "4i", 0.2076, 0, 0.121], ["Te", "4i", 0.3382, 0, 0.4589]], "relaxed_in": "r²SCAN+rVV10", "starting_structure": "a guess, made by putting other elements into a structure that a learned potential had relaxed, and scaling its cell"}, "values": {"magnetic_order": "antiferromagnetic", "kind_of_order_is_decided_in_this_method": true, "net_moment_μB_per_formula_unit": 0.0, "site_moments_μB": {"V": [0.82, -0.82], "Te1": [0.06, -0.06], "Te2": [0.06, -0.06], "Te3": [0.1, -0.1]}, "with_spin_orbit": {"sizes_of_spin_moments_μB": {"V": 0.83}}, "without_it_on_the_same_k_points": {"sizes_of_spin_moments_μB": {"V": 0.78}}, "list_of_orders": [{"order": "the ground state's order (spins opposed in none of the V–V pairs at 3.49 Å, none at 4.48 Å, all at 5.79 Å and all at 6.93 Å)", "energy_meV_per_magnetic_atom": -10.6}, {"order": "spins opposed in half of the V–V pairs at 3.49 Å, 3/4 at 4.48 Å, none at 5.79 Å and 3/4 at 6.93 Å", "energy_meV_per_magnetic_atom": -10.3}, {"order": "spins opposed in none of the V–V pairs at 3.49 Å, all at 4.48 Å, all at 5.79 Å and none at 6.93 Å", "energy_meV_per_magnetic_atom": -8.2}, {"order": "spins opposed in all of the V–V pairs at 3.49 Å, half at 4.48 Å, all at 5.79 Å and half at 6.93 Å", "energy_meV_per_magnetic_atom": -7.2}, {"order": "parallel spins (0.5 μB on V)", "energy_meV_per_magnetic_atom": 0}]}, "ground_state": {"method": "r²SCAN+rVV10", "program": "dft", "energy_above_hull_meV_per_atom": 181}, "notes_on_the_results": {"notes": ["By their coarse meshes of k-points, the list's energies can be several meV off.", "Spins are parallel out to 4.46 Å, and opposed in all of the V–V pairs at 5.83 Å and in none at 6.65 Å. The spins form alternating (102) layers, 1.9 Å apart.", "This is the lowest state found from 13 collinear starts. The list's distances and energies, per V, are from rougher runs with fewer k-points, on the structure relaxed from parallel spins. With the two compared states relaxed and with the full k-points, this state lies 13.1 meV per V below parallel spins. The list leaves out further states, from −5.5 up.", "By our own fit to the orders' energies, the couplings compete. So a non-collinear order, which this search leaves out, is likely to be lower."]}}